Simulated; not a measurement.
{"formula": "CsSrSbBr6", "space_group": "P312", "property": "band gap", "method": {"name": "HSE06, without phonons or spin–orbit coupling, but for the values that name the coupling", "program": "dft", "known_error": "In our tests on 31 oxides and halides of Zn, Cd, Ga, In, Ge, Sn or Sb, HSE06's gap was nearly always narrower than the measured one, by 0.55 eV on average."}, "notes": ["HSE06's band edges were sought on its k-mesh, at points where the ground state's bands lie at or near their edges, and where its own levels pointed to a narrower gap. So a place that symmetry doesn't fix is usually taken from those bands, and is only rough.", "The change that spin–orbit coupling makes to the gap is from HSE06 made self-consistent with it.", "Coordinates of k are in the reciprocal axes of the conventional cell."], "structure": {"cell": {"a": 7.656, "c": 7.44}, "sites": [["Cs", "1a", 0, 0, 0], ["Sr", "1d", "1/3", "2/3", 0.5], ["Sb", "1f", "2/3", "1/3", 0.5], ["Br", "6l", 0.3898, 0.0215, 0.7253]], "relaxed_in": "r²SCAN+rVV10", "starting_structure": "a guess, made by putting other elements into a known structure and scaling its cell"}, "values": {"band_gap_eV": 3.77, "gap_type": "direct", "valence_top_at": "near k = (0.33, 0.33, 0.26)", "conduction_bottom_at": "near k = (0.33, 0.33, 0.26)", "least_direct_gap_eV": 3.77, "band_gap_with_spin_orbit_eV": 3.49, "gap_type_with_spin_orbit": "indirect, but nearly direct", "least_direct_gap_with_spin_orbit_eV": 3.5}, "ground_state": {"method": "r²SCAN+rVV10", "program": "dft", "energy_above_hull_meV_per_atom": 75, "band_gap_eV": 3.28, "band_gap_with_spin_orbit_eV": 3.01, "magnetic_order": "none"}, "notes_on_the_results": {"notes": ["The valence bands are as high at a point near k = (0.33, 0.33, 0.45), to within 0.01 eV."]}, "run_times": {"this_property": ["HSE06 single point with band energies, 2 runs (9 atoms): 16 s (12 k-points, bands at 2 k-points) and 32 s (3×3×3 k-mesh, bands at 5 k-points) on 16 vCPUs (Intel Xeon).", "HSE06+SOC single point with band energies (9 atoms, 12 k-points, bands at 2 k-points): 3.2 min on 16 vCPUs (Intel Xeon).", "Together these used 64 vCPU-minutes."]}}